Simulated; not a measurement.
{"material": "Pm-3m K₃AuO(110) on R-3c AlF₃(01-12)", "family": "junctions of semiconductors and insulators", "design": {"substrate": "AlF3", "film": "K3AuO", "fit": 1}, "method": "One abrupt interface between two stoichiometric slabs in vacuum, at 0 K, with the film strained to the substrate. Indices are on the axes of each space group's standard setting. Each crystal was relaxed beforehand in r²SCAN+rVV10 in VASP. The learned potential PET-MAD ranked its faces and endings, and with D3 chose the arrangement, and but for magnetic metals and some other magnets set the film's thinning and inner displacements and each slab's far face, which DFT holds as they are. r²SCAN+rVV10 in our DFT code (PAW, 480 eV, dipole correction) relaxed up to 6 Å on each side of the interface, and the same atoms of each slab alone, for up to three pairs of endings. The values are those of the pair with the highest work of separation less the cost of its two cuts, which is the potential's less what the bare slabs gain in DFT. Band edges are those of the unstrained bulk crystals in HSE06, plus any spin–orbit shift from r²SCAN in VASP, lined up by the atoms' potentials in each slab's middle, and followed to the interface along any field there.", "check_against_measurements": {"summary": "The valence offsets were compared with published measurements on 103 pairs, whatever face was measured, and the conduction offsets on 40, many of them derived from measured gaps. They were 0.91 and 0.93 eV off (root mean square). Half of the valence offsets were within 0.38 eV, but 19 missed by over 1 eV, and the worst by 3.9 eV. Sorted afterwards, those with a face that is said to be made neutral by a partly filled plane, or with a warning of a field, did no better than predicting no change, and those with a gap of over 6 eV were about 1.2 eV off. The work and the dipole are unchecked. About a fifth of the library was added after this comparison: most of its magnets, ordered alloys and semimetals, every crystal of over 24 atoms, and those with Pr, Nd or a noble gas.", "properties": {"valence offset": {"bar": "missed, with a mean error in a change of 0.92 eV, against a bar of 0.35 and 1.76 for predicting no change", "least_change_taken_as_resolved": "0.95 eV"}, "conduction offset": {"bar": "missed, with a mean error in a change of 0.70 eV, against a bar of 0.35 and 1.42 for predicting no change", "least_change_taken_as_resolved": "0.95 eV"}}}, "known_limit": "Our DFT code often warns that a k-mesh, which is shifted off Γ, lacks the crystal's symmetry. For 107 bulk crystals with that warning, the HSE06 gaps were within 0.1 eV of VASP's. Its effect on the slabs is untested.", "warnings": ["Nothing tests how far the two crystals would react in time, or whether this interface could be grown. Other faces, endings or oxygen contents can give very different values."], "caution": "Some of these results are doubtful; see the notes after them.", "substrate": {"formula": "AlF3", "space_group": "R-3c", "lattice_lengths_A": [4.795, 4.795, 12.48], "face": "(01-12)", "cells_in_the_ending": 1, "outer_planes_before_relaxing": "F, F₂ at 1.4 Å, Al₂ at 1.7 Å, F₂ at 2.1 Å (the cut goes through a plane of F₂, and leaves it partly filled, with F)", "on_the_relaxed_bare_face": "each element's outermost atom lies at a depth of 0.0 Å for F and 1.6 Å for Al", "hse06_gap_eV": 10.75, "r2scan_rvv10_gap_without_spin_orbit_coupling_eV": 9.22, "spin_orbit_coupling_included": false, "bare_ionisation_energy_eV": 13.6, "bare_electron_affinity_eV": 2.85}, "film": {"formula": "K3AuO", "space_group": "Pm-3m", "lattice_lengths_A": [5.185, 5.185, 5.185], "face": "(110)", "cells_in_the_ending": 1, "outer_planes_before_relaxing": "K, KAuO at 1.8 Å (the cut goes through a plane of K₂, and leaves it partly filled, with K)", "on_the_relaxed_bare_face": "each element's outermost atom lies at a depth of 0.0 Å for K, 1.3 Å for O and 1.7 Å for Au", "note": "The lattice lengths are the unstrained crystal's, and the bare levels the strained film's.", "hse06_gap_eV": 1.41, "r2scan_rvv10_gap_without_spin_orbit_coupling_eV": 0.65, "spin_orbit_coupling_included": true, "bare_ionisation_energy_eV": 2.23, "bare_electron_affinity_eV": 0.82}, "fit": "2 cells of K₃AuO(110) on 3 of AlF₃(01-12), with [001] along [01-1-1], in 71.9 Å² and 204 atoms; the film is strained by −1.9% and −3.6% in the plane and +2.0% along its normal", "values": {"valence_offset_eV": 9.29, "conduction_offset_eV": -0.05, "work_of_separation_J_per_m2": 0.27, "shortest_distance_across_A": 2.59, "interface_dipole_eV": -2.08, "alignment": "between types I and II, as the two conduction edges are nearly level"}, "standard_errors": {}, "definitions": {"valence_offset_eV": "The film's valence edge less the substrate's.", "conduction_offset_eV": "The film's conduction edge less the substrate's.", "work_of_separation_J_per_m2": "The energy to part the interface into two relaxed slabs, with the film still strained.", "shortest_distance_across_A": "The shortest distance between an atom of the substrate and one of the film.", "interface_dipole_eV": "How far joining raises the film's levels against the substrate's, from where a common vacuum level puts them."}, "search": ["the learned potential PET-MAD, with D3's dispersion, relaxed 32 placings, and has a work of separation of 0.67 J/m² for this one", "AlF₃ ends, before relaxing and in one cell of its face, in F, F₂ at 1.4 Å, Al₂ at 1.7 Å, F₂ at 2.1 Å (the cut goes through a plane of F₂, and leaves it partly filled, with F)", "K₃AuO ends, before relaxing and in one cell of its face, in K, KAuO at 1.8 Å (the cut goes through a plane of K₂, and leaves it partly filled, with K)"], "other_endings": [], "bonding": "shortest distance across 2.59 Å (K–F, the film's atom first); contacts within 1.17 times their covalent radii and 0.7 Å of both atoms' shortest: K–F 5.6 per nm² at 2.59–2.98 Å, K–Al 1.4 per nm² at 3.53 Å", "structure": {"cell_A": [[0.0, 4.997, 0.0], [-14.385, 0.0, 0.0], [0.0, 0.0, 57.6]], "symbols": "F F F Al Al F F F F F F Al Al F F F F F F Al Al F F F F F F Al Al F F F F F F Al Al F F F F F F Al Al F F F F F F Al Al F F F F F F Al Al F F F F F F Al Al F F F F F F Al Al F F F F F F Al Al F F F F F F Al Al F F F F F F Al Al F F F F F F Al Al F F F F F F Al Al F F F F F F Al Al F F F F F F Al Al F F F F F F Al Al F F F K K Au O K K K Au O K K K Au O K K K Au O K K K Au O K K K Au O K K K Au O K K K Au O K K K Au O K K K Au O K K K Au O K K K Au O K", "substrate_atoms": 144, "positions_from_the_learned_potential_A": [[-5.28, 1.12, 6.79], [-8.07, 2.05, 8.17], [-8.48, 4.5, 8.11], [-4.76, 0.99, 8.37], [-7.2, 3.46, 8.72], [-6.16, 4.88, 8.83], [-5.74, 2.48, 8.88], [-7.74, 3.39, 10.36], [-9.12, 0.88, 10.22], [-5.76, 4.3, 11.66], [-6.24, 1.81, 11.66], [-7.19, 3.29, 12.06], [-4.79, 0.79, 11.98], [-8.63, 2.27, 12.38], [-8.15, 4.77, 12.38], [-5.28, 0.69, 13.76], [-6.71, 3.19, 13.76], [-8.15, 1.61, 15.14], [-8.63, 4.11, 15.14], [-4.8, 0.59, 15.49], [-7.19, 3.09, 15.49], [-6.24, 4.57, 15.84], [-5.75, 2.07, 15.84], [-7.68, 2.99, 17.22], [-9.11, 0.49, 17.22], [-5.75, 3.91, 18.6], [-6.24, 1.41, 18.6], [-7.19, 2.89, 18.95], [-4.8, 0.4, 18.95], [-8.63, 1.88, 19.3], [-8.15, 4.38, 19.3], [-5.28, 0.3, 20.67], [-6.71, 2.8, 20.67], [-8.12, 1.2, 22.08], [-8.61, 3.69, 22.1], [-4.77, 0.19, 22.33], [-7.16, 2.68, 22.41], [-6.19, 4.16, 22.81], [-5.72, 1.65, 22.8], [-7.64, 2.58, 24.24], [-9.02, 0.09, 24.09], [-5.77, 3.57, 25.62], [-6.21, 0.96, 25.62], [-7.2, 2.48, 26.0], [-9.55, 0.0, 25.71], [-8.67, 1.4, 26.33], [-8.26, 3.96, 26.35], [-6.71, 2.41, 27.65], [-0.48, 1.12, 6.79], [-3.28, 2.05, 8.17], [-3.69, 4.5, 8.11], [-14.35, 0.99, 8.37], [-2.4, 3.46, 8.72], [-1.37, 4.88, 8.83], [-0.94, 2.48, 8.88], [-2.94, 3.39, 10.36], [-4.33, 0.88, 10.22], [-0.96, 4.3, 11.66], [-1.44, 1.81, 11.66], [-2.39, 3.29, 12.06], [-14.38, 0.79, 11.98], [-3.84, 2.27, 12.38], [-3.35, 4.77, 12.38], [-0.48, 0.69, 13.76], [-1.91, 3.19, 13.76], [-3.35, 1.61, 15.14], [-3.84, 4.11, 15.14], [-0.0, 0.59, 15.49], [-2.4, 3.09, 15.49], [-1.44, 4.57, 15.84], [-0.96, 2.07, 15.84], [-2.88, 2.99, 17.22], [-4.31, 0.49, 17.22], [-0.96, 3.91, 18.6], [-1.44, 1.41, 18.6], [-2.4, 2.89, 18.95], [-0.0, 0.4, 18.95], [-3.84, 1.88, 19.3], [-3.35, 4.38, 19.3], [-0.48, 0.3, 20.67], [-1.91, 2.8, 20.67], [-3.32, 1.2, 22.05], [-3.82, 3.68, 22.07], [-14.37, 0.19, 22.34], [-2.37, 2.68, 22.4], [-1.41, 4.16, 22.81], [-0.93, 1.66, 22.81], [-2.89, 2.57, 24.22], [-4.17, 0.1, 24.06], [-0.99, 3.54, 25.52], [-1.47, 0.94, 25.54], [-2.41, 2.47, 25.98], [-4.73, 4.99, 25.66], [-3.89, 1.4, 26.33], [-3.46, 3.96, 26.32], [-1.86, 2.4, 27.57], [-10.07, 1.12, 6.79], [-12.87, 2.05, 8.17], [-13.28, 4.5, 8.11], [-9.56, 0.99, 8.37], [-11.99, 3.46, 8.72], [-10.96, 4.88, 8.83], [-10.54, 2.48, 8.88], [-12.53, 3.39, 10.36], [-13.92, 0.88, 10.22], [-10.55, 4.3, 11.66], [-11.03, 1.81, 11.66], [-11.98, 3.29, 12.06], [-9.58, 0.79, 11.98], [-13.43, 2.27, 12.38], [-12.94, 4.77, 12.38], [-10.07, 0.69, 13.76], [-11.5, 3.19, 13.76], [-12.94, 1.61, 15.14], [-13.43, 4.11, 15.14], [-9.59, 0.59, 15.49], [-11.99, 3.09, 15.49], [-11.03, 4.57, 15.84], [-10.55, 2.07, 15.84], [-12.47, 2.99, 17.22], [-13.9, 0.49, 17.22], [-10.55, 3.91, 18.6], [-11.03, 1.41, 18.6], [-11.99, 2.89, 18.95], [-9.59, 0.4, 18.95], [-13.43, 1.88, 19.3], [-12.94, 4.38, 19.3], [-10.07, 0.3, 20.67], [-11.5, 2.8, 20.67], [-12.91, 1.21, 22.07], [-13.42, 3.68, 22.09], [-9.58, 0.19, 22.34], [-11.96, 2.68, 22.41], [-11.0, 4.16, 22.81], [-10.53, 1.66, 22.81], [-12.43, 2.59, 24.26], [-13.77, 0.09, 24.07], [-10.6, 3.58, 25.72], [-11.02, 0.98, 25.66], [-12.05, 2.48, 26.03], [-0.0, 4.98, 25.65], [-13.53, 1.4, 26.29], [-13.11, 3.98, 26.37], [-11.67, 2.38, 27.69], [-9.1, 4.97, 50.81], [-11.68, 2.47, 49.62], [-7.84, 2.48, 49.1], [-11.1, 4.97, 49.44], [-5.88, 4.97, 47.62], [-9.58, 4.97, 47.34], [-7.61, 2.47, 45.64], [-11.21, 2.47, 45.64], [-7.61, 4.97, 45.64], [-9.41, 4.97, 43.77], [-5.82, 4.97, 43.77], [-11.21, 2.47, 41.9], [-7.61, 2.47, 41.9], [-11.21, 4.97, 41.9], [-5.82, 4.97, 40.03], [-9.41, 4.97, 40.03], [-7.61, 2.47, 38.16], [-11.21, 2.47, 38.16], [-7.61, 4.97, 38.16], [-9.41, 4.97, 36.29], [-5.82, 4.97, 36.29], [-11.22, 2.47, 34.44], [-7.64, 2.47, 34.59], [-11.22, 4.97, 34.5], [-5.99, 4.96, 32.62], [-9.52, 4.97, 32.47], [-8.19, 2.47, 30.11], [-11.45, 2.48, 31.21], [-7.66, 4.97, 30.65], [-5.83, 4.98, 29.08], [-1.91, 4.97, 50.81], [-4.48, 2.47, 49.62], [-0.64, 2.48, 49.1], [-3.9, 4.97, 49.44], [-13.07, 4.97, 47.62], [-2.39, 4.97, 47.34], [-0.42, 2.47, 45.64], [-4.02, 2.47, 45.64], [-0.42, 4.97, 45.64], [-2.22, 4.97, 43.77], [-13.01, 4.97, 43.77], [-4.02, 2.47, 41.9], [-0.42, 2.47, 41.9], [-4.02, 4.97, 41.9], [-13.01, 4.97, 40.03], [-2.22, 4.97, 40.03], [-0.42, 2.47, 38.16], [-4.02, 2.47, 38.16], [-0.42, 4.97, 38.16], [-2.22, 4.97, 36.29], [-13.01, 4.97, 36.29], [-4.0, 2.47, 34.27], [-0.47, 2.47, 34.57], [-4.0, 4.97, 34.41], [-13.18, 4.97, 32.72], [-2.3, 4.96, 32.26], [-0.78, 2.46, 30.02], [-4.3, 2.46, 30.89], [-0.19, 4.96, 30.57], [-12.42, 4.98, 29.26]], "relaxed_positions_A": [[-5.28, 1.12, 6.79], [-8.07, 2.05, 8.17], [-8.48, 4.5, 8.11], [-4.76, 0.99, 8.37], [-7.2, 3.46, 8.72], [-6.16, 4.88, 8.83], [-5.74, 2.48, 8.88], [-7.74, 3.39, 10.36], [-9.12, 0.88, 10.22], [-5.76, 4.3, 11.66], [-6.24, 1.81, 11.66], [-7.19, 3.29, 12.06], [-4.79, 0.79, 11.98], [-8.63, 2.27, 12.38], [-8.15, 4.77, 12.38], [-5.28, 0.69, 13.76], [-6.71, 3.19, 13.76], [-8.15, 1.61, 15.14], [-8.63, 4.11, 15.14], [-4.8, 0.59, 15.49], [-7.19, 3.09, 15.49], [-6.24, 4.57, 15.84], [-5.75, 2.07, 15.84], [-7.68, 2.99, 17.22], [-9.11, 0.49, 17.22], [-5.75, 3.91, 18.6], [-6.24, 1.41, 18.6], [-7.19, 2.89, 18.95], [-4.8, 0.4, 18.95], [-8.63, 1.88, 19.3], [-8.15, 4.38, 19.3], [-5.28, 0.3, 20.67], [-6.71, 2.8, 20.67], [-8.12, 1.21, 22.06], [-8.61, 3.7, 22.06], [-4.77, 0.2, 22.36], [-7.17, 2.69, 22.44], [-6.21, 4.17, 22.76], [-5.73, 1.68, 22.76], [-7.63, 2.59, 24.2], [-9.05, 0.1, 24.09], [-5.76, 3.57, 25.57], [-6.22, 0.99, 25.57], [-7.18, 2.5, 26.02], [-9.55, 0.02, 25.76], [-8.66, 1.46, 26.27], [-8.22, 3.98, 26.28], [-6.69, 2.42, 27.64], [-0.48, 1.12, 6.79], [-3.28, 2.05, 8.17], [-3.69, 4.5, 8.11], [-14.35, 0.99, 8.37], [-2.4, 3.46, 8.72], [-1.37, 4.88, 8.83], [-0.94, 2.48, 8.88], [-2.94, 3.39, 10.36], [-4.33, 0.88, 10.22], [-0.96, 4.3, 11.66], [-1.44, 1.81, 11.66], [-2.39, 3.29, 12.06], [-14.38, 0.79, 11.98], [-3.84, 2.27, 12.38], [-3.35, 4.77, 12.38], [-0.48, 0.69, 13.76], [-1.91, 3.19, 13.76], [-3.35, 1.61, 15.14], [-3.84, 4.11, 15.14], [0.0, 0.59, 15.49], [-2.4, 3.09, 15.49], [-1.44, 4.57, 15.84], [-0.96, 2.07, 15.84], [-2.88, 2.99, 17.22], [-4.31, 0.49, 17.22], [-0.96, 3.91, 18.6], [-1.44, 1.41, 18.6], [-2.4, 2.89, 18.95], [0.0, 0.4, 18.95], [-3.84, 1.88, 19.3], [-3.35, 4.38, 19.3], [-0.48, 0.3, 20.67], [-1.91, 2.8, 20.67], [-3.33, 1.22, 22.04], [-3.82, 3.71, 22.04], [-14.37, 0.2, 22.38], [-2.38, 2.69, 22.44], [-1.42, 4.18, 22.76], [-0.93, 1.68, 22.76], [-2.85, 2.6, 24.18], [-4.24, 0.1, 24.06], [-0.97, 3.56, 25.51], [-1.46, 0.98, 25.51], [-2.39, 2.5, 26.0], [-4.74, 5.01, 25.71], [-3.88, 1.45, 26.24], [-3.43, 3.98, 26.27], [-1.86, 2.4, 27.58], [-10.07, 1.12, 6.79], [-12.87, 2.05, 8.17], [-13.28, 4.5, 8.11], [-9.56, 0.99, 8.37], [-11.99, 3.46, 8.72], [-10.96, 4.88, 8.83], [-10.54, 2.48, 8.88], [-12.53, 3.39, 10.36], [-13.92, 0.88, 10.22], [-10.55, 4.3, 11.66], [-11.03, 1.81, 11.66], [-11.98, 3.29, 12.06], [-9.58, 0.79, 11.98], [-13.43, 2.27, 12.38], [-12.94, 4.77, 12.38], [-10.07, 0.69, 13.76], [-11.5, 3.19, 13.76], [-12.94, 1.61, 15.14], [-13.43, 4.11, 15.14], [-9.59, 0.59, 15.49], [-11.99, 3.09, 15.49], [-11.03, 4.57, 15.84], [-10.55, 2.07, 15.84], [-12.47, 2.99, 17.22], [-13.9, 0.49, 17.22], [-10.55, 3.91, 18.6], [-11.03, 1.41, 18.6], [-11.99, 2.89, 18.95], [-9.59, 0.4, 18.95], [-13.43, 1.88, 19.3], [-12.94, 4.38, 19.3], [-10.07, 0.3, 20.67], [-11.5, 2.8, 20.67], [-12.92, 1.22, 22.06], [-13.41, 3.7, 22.06], [-9.57, 0.19, 22.37], [-11.97, 2.69, 22.44], [-11.0, 4.17, 22.77], [-10.52, 1.67, 22.75], [-12.42, 2.6, 24.21], [-13.84, 0.1, 24.09], [-10.58, 3.59, 25.63], [-11.02, 1.01, 25.59], [-12.01, 2.5, 26.03], [-0.01, 5.01, 25.75], [-13.5, 1.45, 26.25], [-13.06, 3.99, 26.31], [-11.59, 2.4, 27.66], [-9.12, 4.97, 50.65], [-11.69, 2.47, 49.46], [-7.85, 2.47, 48.95], [-11.11, 4.97, 49.28], [-5.9, 4.97, 47.47], [-9.6, 4.97, 47.18], [-7.63, 2.47, 45.49], [-11.23, 2.47, 45.49], [-7.63, 4.97, 45.49], [-9.43, 4.97, 43.62], [-5.83, 4.97, 43.62], [-11.23, 2.47, 41.75], [-7.63, 2.47, 41.75], [-11.23, 4.97, 41.75], [-5.83, 4.97, 39.88], [-9.43, 4.97, 39.88], [-7.63, 2.47, 38.01], [-11.23, 2.47, 38.01], [-7.63, 4.97, 38.01], [-9.43, 4.97, 36.14], [-5.83, 4.97, 36.14], [-11.24, 2.47, 34.35], [-7.66, 2.47, 34.41], [-11.25, 4.97, 34.31], [-6.03, 4.96, 32.53], [-9.52, 4.97, 32.36], [-8.23, 2.46, 30.06], [-11.43, 2.47, 31.1], [-7.68, 4.96, 30.52], [-5.82, 4.97, 29.08], [-1.93, 4.97, 50.65], [-4.5, 2.47, 49.46], [-0.66, 2.47, 48.95], [-3.92, 4.97, 49.28], [-13.09, 4.97, 47.47], [-2.41, 4.97, 47.18], [-0.44, 2.47, 45.49], [-4.04, 2.47, 45.49], [-0.44, 4.97, 45.49], [-2.24, 4.97, 43.62], [-13.03, 4.97, 43.62], [-4.04, 2.47, 41.75], [-0.44, 2.47, 41.75], [-4.04, 4.97, 41.75], [-13.03, 4.97, 39.88], [-2.24, 4.97, 39.88], [-0.44, 2.47, 38.01], [-4.04, 2.47, 38.01], [-0.44, 4.97, 38.01], [-2.24, 4.97, 36.14], [-13.03, 4.97, 36.14], [-3.99, 2.47, 34.19], [-0.49, 2.47, 34.37], [-4.0, 4.97, 34.21], [-13.23, 4.97, 32.55], [-2.29, 4.96, 32.1], [-0.81, 2.46, 29.95], [-4.28, 2.46, 30.8], [-0.16, 4.96, 30.33], [-12.35, 4.97, 29.2]], "largest_force_eV_per_A": 0.11}, "notes_on_the_results": {"warnings": ["AlF₃'s bare levels, and so the dipole, are those of its partly filled plane, and may be far from a real surface's. So may the line-up, where the crystals hardly bond.", "K₃AuO's bare levels, and so the dipole, are those of its partly filled plane, and may be far from a real surface's. So may the line-up, where the crystals hardly bond.", "The joined cell has next to no gap in r²SCAN, so the offsets depend on how the states there are filled."]}, "run_times": ["structure search with the learned potential PET-MAD and D3 (204 atoms): 767 s on 16 vCPUs (AMD EPYC).", "r²SCAN+rVV10 potentials and edges of a bulk crystal in our DFT code, 2 runs (5 to 8 atoms): 5 to 9 s each on 16 vCPUs (AMD EPYC).", "HSE06 band edges of a bulk crystal in our DFT code, 2 runs (5 to 8 atoms): 5 to 10 s each on 16 vCPUs (AMD EPYC, Intel Xeon).", "r²SCAN+rVV10 relaxation of a slab in our DFT code, 3 runs (60 to 204 atoms): 123 to 1,452 s each on 16 vCPUs (Intel Xeon).", "r²SCAN+rVV10 single point of a slab in our DFT code, 3 runs (60 to 204 atoms): 49 to 225 s each on 16 vCPUs (Intel Xeon)."]}